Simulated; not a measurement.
{"material": "P-3m1 ZrSe₂(0001) on F-43m BP(111)B", "family": "junctions of semiconductors and insulators", "design": {"substrate": "BP", "film": "ZrSe2", "fit": 1}, "method": "One abrupt interface between two stoichiometric slabs in vacuum, at 0 K, with the film strained to the substrate. Indices are on the axes of each space group's standard setting. Each crystal was relaxed beforehand in r²SCAN+rVV10 in VASP. The learned potential PET-MAD ranked its faces and endings, and with D3 chose the arrangement, and but for magnetic metals and some other magnets set the film's thinning and inner displacements and each slab's far face, which DFT holds as they are. r²SCAN+rVV10 in our DFT code (PAW, 480 eV, dipole correction) relaxed up to 6 Å on each side of the interface, and the same atoms of each slab alone, for up to three pairs of endings. The values are those of the pair with the highest work of separation less the cost of its two cuts, which is the potential's less what the bare slabs gain in DFT. Band edges are those of the unstrained bulk crystals in HSE06, plus any spin–orbit shift from r²SCAN in VASP, lined up by the atoms' potentials in each slab's middle, and followed to the interface along any field there.", "check_against_measurements": {"summary": "The valence offsets were compared with published measurements on 103 pairs, whatever face was measured, and the conduction offsets on 40, many of them derived from measured gaps. They were 0.91 and 0.93 eV off (root mean square). Half of the valence offsets were within 0.38 eV, but 19 missed by over 1 eV, and the worst by 3.9 eV. Sorted afterwards, those with a face that is said to be made neutral by a partly filled plane, or with a warning of a field, did no better than predicting no change, and those with a gap of over 6 eV were about 1.2 eV off. The work and the dipole are unchecked. About a fifth of the library was added after this comparison: most of its magnets, ordered alloys and semimetals, every crystal of over 24 atoms, and those with Pr, Nd or a noble gas.", "properties": {"valence offset": {"bar": "missed, with a mean error in a change of 0.92 eV, against a bar of 0.35 and 1.76 for predicting no change", "least_change_taken_as_resolved": "0.95 eV"}, "conduction offset": {"bar": "missed, with a mean error in a change of 0.70 eV, against a bar of 0.35 and 1.42 for predicting no change", "least_change_taken_as_resolved": "0.95 eV"}}}, "known_limit": "Our DFT code often warns that a k-mesh, which is shifted off Γ, lacks the crystal's symmetry. For 107 bulk crystals with that warning, the HSE06 gaps were within 0.1 eV of VASP's. Its effect on the slabs is untested.", "warnings": ["Nothing tests how far the two crystals would react in time, or whether this interface could be grown. Other faces, endings or oxygen contents can give very different values."], "caution": "Some of these results are doubtful; see the notes after them.", "substrate": {"formula": "BP", "space_group": "F-43m", "lattice_lengths_A": [4.527, 4.527, 4.527], "face": "(111)B", "cells_in_the_ending": 4, "outer_planes_before_relaxing": "B, P₄ at 2.0 Å, B₄ at 2.6 Å", "on_the_relaxed_bare_face": "each element's outermost atom lies at a depth of 0.0 Å for B and 0.6 Å for P", "hse06_gap_eV": 1.95, "r2scan_rvv10_gap_without_spin_orbit_coupling_eV": 1.38, "spin_orbit_coupling_included": false, "bare_ionisation_energy_eV": 5.72, "bare_electron_affinity_eV": 3.77}, "film": {"formula": "ZrSe2", "space_group": "P-3m1", "lattice_lengths_A": [3.796, 3.796, 6.192], "face": "(0001)", "cells_in_the_ending": 1, "outer_planes_before_relaxing": "Se, Zr at 1.6 Å", "on_the_relaxed_bare_face": "each element's outermost atom lies at a depth of 0.0 Å for Se and 1.6 Å for Zr", "note": "The lattice lengths are the unstrained crystal's, and the bare levels the strained film's.", "hse06_gap_eV": 0.85, "r2scan_rvv10_gap_without_spin_orbit_coupling_eV": 0.6, "spin_orbit_coupling_included": true, "bare_ionisation_energy_eV": 5.84, "bare_electron_affinity_eV": 4.99}, "fit": "3 cells of ZrSe₂(0001) on 4 of BP(111)B, with [01-10] along [10-1], in 35.5 Å² and 108 atoms; the film is strained by −2.6% and −2.6% in the plane and +3.1% along its normal", "values": {"valence_offset_eV": -0.03, "conduction_offset_eV": -1.13, "work_of_separation_J_per_m2": 0.44, "shortest_distance_across_A": 2.1, "interface_dipole_eV": 0.08, "alignment": "between types I and II, as the two valence edges are nearly level"}, "standard_errors": {"valence_offset_eV": 0.08, "conduction_offset_eV": 0.08, "interface_dipole_eV": 0.08}, "definitions": {"valence_offset_eV": "The film's valence edge less the substrate's.", "conduction_offset_eV": "The film's conduction edge less the substrate's.", "work_of_separation_J_per_m2": "The energy to part the interface into two relaxed slabs, with the film still strained.", "shortest_distance_across_A": "The shortest distance between an atom of the substrate and one of the film.", "interface_dipole_eV": "How far joining raises the film's levels against the substrate's, from where a common vacuum level puts them.", "standard_errors": "Rough allowances for tied endings, a field in a slab, charge in r²SCAN's bands or a semimetal's gap on the k-mesh. They aren't statistical, and leave out the method's own error."}, "search": ["the learned potential PET-MAD, with D3's dispersion, relaxed 32 placings of 2 pairs of endings, and has a work of separation of 0.59 J/m² for this one", "BP(111)B is made neutral by a partly filled outer plane, and ends, before relaxing and in 4 cells of its face, in B, P₄ at 2.0 Å, B₄ at 2.6 Å", "ZrSe₂ ends, before relaxing and in one cell of its face, in Se, Zr at 1.6 Å"], "other_endings": ["in the same DFT with BP ending in P₃, B₄ at 0.7 Å, P₄ at 2.6 Å, which ranks 0.09 J/m² behind: valence offset +0.40 eV, conduction offset −0.71 eV, dipole −0.21 eV and work of separation 0.34 J/m², with a bare ionisation energy of 6.45 eV for BP and Se–P nearest across (its joined cell's furthest atom, of B, moved 0.50 Å; less sure, for a field in a slab and states deep in a bare slab's gap)"], "bonding": "shortest distance across 2.10 Å (Se–B, the film's atom first); contacts within 1.17 times their covalent radii and 0.7 Å of both atoms' shortest: Se–B 2.8 per nm² at 2.10 Å", "structure": {"cell_A": [[6.402, 0.0, 0.0], [-3.201, 5.544, 0.0], [0.0, 0.0, 60.48]], "symbols": "B B B P P P P B B B B P P P P B B B B P P P P B B B B P P P P B B B B P P P P B B B B P P P P B B B B P P P P B B B B P P P P B B B B P P P P B Se Zr Se Se Zr Se Se Zr Se Se Zr Se Se Zr Se Se Zr Se Se Zr Se Se Zr Se Se Zr Se Se Zr Se Se Zr Se Se Zr Se", "substrate_atoms": 72, "positions_from_the_learned_potential_A": [[-1.55, 2.75, 7.08], [0.0, 0.06, 7.09], [1.55, 2.75, 7.08], [1.67, 0.9, 7.26], [-0.0, 3.78, 7.26], [4.74, 0.89, 7.26], [3.2, 3.7, 7.32], [0.0, 3.71, 9.3], [1.61, 0.92, 9.3], [3.2, 3.7, 9.36], [4.8, 0.92, 9.3], [3.2, 1.84, 9.96], [1.6, 4.63, 9.96], [0.0, 1.85, 9.95], [-1.59, 4.62, 9.96], [1.6, 4.62, 11.92], [3.2, 1.85, 11.92], [-1.6, 4.62, 11.92], [0.0, 1.85, 11.92], [-1.6, 2.77, 12.57], [-0.0, 0.0, 12.57], [1.6, 2.77, 12.57], [3.2, 0.0, 12.57], [0.0, 0.0, 14.53], [4.8, 2.77, 14.53], [3.2, 0.0, 14.53], [1.6, 2.77, 14.53], [0.0, 3.7, 15.19], [1.6, 0.92, 15.19], [3.2, 3.7, 15.19], [4.8, 0.92, 15.19], [1.6, 0.92, 17.15], [-0.0, 3.7, 17.15], [4.8, 0.92, 17.15], [3.2, 3.7, 17.15], [1.6, 4.62, 17.8], [3.2, 1.85, 17.8], [-1.6, 4.62, 17.8], [0.0, 1.85, 17.8], [3.2, 1.85, 19.76], [1.6, 4.62, 19.76], [-0.0, 1.85, 19.76], [-1.6, 4.62, 19.76], [0.0, 0.0, 20.42], [4.8, 2.77, 20.42], [3.2, 0.0, 20.42], [1.6, 2.77, 20.42], [-1.6, 2.77, 22.38], [-0.0, 0.0, 22.38], [1.6, 2.77, 22.38], [3.2, 0.0, 22.38], [1.6, 0.92, 23.03], [-0.0, 3.7, 23.03], [4.8, 0.92, 23.03], [3.2, 3.7, 23.03], [-0.02, 3.68, 24.98], [1.6, 0.92, 25.02], [3.22, 3.68, 24.98], [4.8, 0.94, 24.98], [3.19, 1.84, 25.69], [1.6, 4.62, 25.48], [0.0, 1.84, 25.69], [-1.6, 4.62, 25.69], [1.6, 4.62, 27.32], [3.23, 1.86, 27.72], [-1.6, 4.58, 27.72], [-0.04, 1.86, 27.72], [4.79, 2.77, 28.31], [3.1, 5.48, 28.27], [1.59, 2.88, 28.27], [0.09, 5.49, 28.27], [1.59, 4.61, 29.35], [0.52, 2.76, 53.4], [2.65, 2.75, 51.79], [1.58, 0.91, 50.18], [0.52, 2.75, 47.17], [2.66, 2.75, 45.56], [1.59, 0.9, 43.94], [0.52, 2.75, 40.79], [2.66, 2.75, 39.17], [1.59, 0.9, 37.56], [0.55, 2.8, 34.59], [2.71, 2.7, 33.01], [1.59, 0.92, 31.34], [3.72, 4.6, 53.4], [-0.55, 4.6, 51.79], [4.78, 2.76, 50.18], [3.72, 4.6, 47.17], [-0.54, 4.6, 45.56], [4.79, 2.75, 43.94], [3.72, 4.6, 40.79], [-0.54, 4.6, 39.17], [4.79, 2.75, 37.56], [3.68, 4.63, 34.59], [-0.63, 4.6, 33.01], [4.79, 2.77, 31.36], [3.72, 0.91, 53.4], [5.85, 0.9, 51.79], [1.58, 4.6, 50.18], [3.72, 0.9, 47.17], [5.86, 0.9, 45.56], [1.59, 4.6, 43.94], [3.72, 0.9, 40.79], [5.86, 0.9, 39.17], [1.59, 4.6, 37.56], [3.74, 0.88, 34.59], [-0.52, 1.0, 33.01], [1.59, 4.62, 31.41]], "relaxed_positions_A": [[-1.55, 2.75, 7.08], [0.0, 0.06, 7.09], [1.55, 2.75, 7.08], [1.67, 0.9, 7.26], [-0.0, 3.78, 7.26], [4.74, 0.89, 7.26], [3.2, 3.7, 7.32], [0.0, 3.71, 9.3], [1.61, 0.92, 9.3], [3.2, 3.7, 9.36], [4.8, 0.92, 9.3], [3.2, 1.84, 9.96], [1.6, 4.63, 9.96], [0.0, 1.85, 9.95], [-1.59, 4.62, 9.96], [1.6, 4.62, 11.92], [3.2, 1.85, 11.92], [-1.6, 4.62, 11.92], [0.0, 1.85, 11.92], [-1.6, 2.77, 12.57], [0.0, 0.0, 12.57], [1.6, 2.77, 12.57], [3.2, 0.0, 12.57], [0.0, 0.0, 14.53], [4.8, 2.77, 14.53], [3.2, 0.0, 14.53], [1.6, 2.77, 14.53], [0.0, 3.7, 15.19], [1.6, 0.92, 15.19], [3.2, 3.7, 15.19], [4.8, 0.92, 15.19], [1.6, 0.92, 17.15], [0.0, 3.7, 17.15], [4.8, 0.92, 17.15], [3.2, 3.7, 17.15], [1.6, 4.62, 17.8], [3.2, 1.85, 17.8], [-1.6, 4.62, 17.8], [0.0, 1.85, 17.8], [3.2, 1.85, 19.76], [1.6, 4.62, 19.76], [0.0, 1.85, 19.76], [-1.6, 4.62, 19.76], [0.0, 0.0, 20.42], [4.8, 2.77, 20.42], [3.2, 0.0, 20.42], [1.6, 2.77, 20.42], [-1.6, 2.77, 22.38], [0.0, 0.0, 22.38], [1.6, 2.77, 22.38], [3.2, 0.0, 22.38], [1.6, 0.92, 23.03], [0.0, 3.7, 23.03], [4.8, 0.92, 23.03], [3.2, 3.7, 23.03], [-0.02, 3.69, 24.99], [1.6, 0.92, 25.02], [3.22, 3.68, 24.99], [4.8, 0.95, 24.99], [3.2, 1.84, 25.69], [1.6, 4.62, 25.49], [0.0, 1.85, 25.69], [-1.6, 4.62, 25.69], [1.6, 4.62, 27.34], [3.23, 1.87, 27.72], [-1.6, 4.58, 27.72], [-0.03, 1.87, 27.72], [4.8, 2.77, 28.37], [3.11, 5.49, 28.27], [1.6, 2.87, 28.27], [0.09, 5.49, 28.27], [1.6, 4.62, 29.33], [0.52, 2.77, 53.47], [2.65, 2.76, 51.86], [1.58, 0.92, 50.26], [0.52, 2.77, 47.24], [2.66, 2.77, 45.63], [1.59, 0.92, 44.02], [0.52, 2.77, 40.86], [2.66, 2.77, 39.25], [1.59, 0.92, 37.63], [0.58, 2.8, 34.61], [2.73, 2.72, 33.02], [1.6, 0.92, 31.37], [3.72, 4.62, 53.47], [-0.55, 4.61, 51.86], [4.78, 2.77, 50.26], [3.72, 4.61, 47.24], [-0.54, 4.61, 45.63], [4.79, 2.76, 44.02], [3.72, 4.61, 40.86], [-0.54, 4.61, 39.25], [4.79, 2.76, 37.63], [3.69, 4.64, 34.61], [-0.61, 4.59, 33.02], [4.8, 2.77, 31.36], [3.72, 0.92, 53.47], [5.85, 0.91, 51.86], [1.58, 4.62, 50.26], [3.72, 0.92, 47.24], [5.86, 0.92, 45.63], [1.59, 4.61, 44.02], [3.72, 0.92, 40.86], [5.86, 0.92, 39.25], [1.59, 4.61, 37.63], [3.73, 0.87, 34.61], [-0.52, 1.0, 33.02], [1.6, 4.62, 31.43]], "largest_force_eV_per_A": 0.032}, "notes_on_the_results": {"warnings": ["The slab of BP carries a field, by which its levels are put 0.52 eV higher at the interface than in its middle. The values are less sure for that.", "Alone, the slab of BP has states deep in its gap, as a face that isn't fully reconstructed does. Its bare levels, the dipole and the work may therefore be far from a real surface's, and so may the line-up where the crystals hardly bond.", "In the slab of ZrSe₂, the elements' potentials have shifted from the bulk's by amounts that differ by 0.28 eV, and their mean places its edges.", "The joined cell has next to no gap in r²SCAN, so the offsets depend on how the states there are filled.", "The joined cell has rearranged, moving an atom of B in BP by 2.0 Å, and another search could end elsewhere.", "Alone, the slab of BP has rearranged, moving an atom of B by 2.2 Å. Its bare levels are that slab's, and the work is measured against it."]}, "run_times": ["structure search with the learned potential PET-MAD and D3 (108 atoms): 301 s on 16 vCPUs (AMD EPYC).", "r²SCAN+rVV10 potentials and edges of a bulk crystal in our DFT code, 2 runs (2 to 3 atoms): 6 s each on 16 vCPUs (AMD EPYC, Intel Xeon).", "HSE06 band edges of a bulk crystal in our DFT code, 2 runs (2 to 3 atoms): 7 s each on 16 vCPUs (AMD EPYC, Intel Xeon).", "r²SCAN+rVV10 relaxation of a slab in our DFT code, 5 runs (36 to 108 atoms): 52 to 406 s each on 16 vCPUs (AMD EPYC, Intel Xeon).", "r²SCAN+rVV10 single point of a slab in our DFT code, 5 runs (36 to 108 atoms): 22 to 91 s each on 16 vCPUs (AMD EPYC, Intel Xeon)."]}